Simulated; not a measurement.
{"series": "Pairs of C on a site of O with a defect on a site of Al in α-Al2O3, at the charge -2", "what_changes": "the partner", "about": "These values are gathered from the members' own records, and the series may have further members that aren't given here. A pair of members is compared in the methods that have both. The methods disagree on it if two put it in opposite orders, each by more than any stated margin, and it's otherwise too close to tell if one is within that margin. Signs are counted likewise. A percentage is null where the mean size is within the margin. Agreement between methods doesn't show that they're right.", "quantities": [{"quantity": "the relaxation volume with the Fermi level tied to the valence band's edge, in Å³", "methods_and_checks": ["Plane-wave PAW DFT, from supercells' stresses, with each method on its own lattice. Against measurements, and as a share of their mean size, HSE06 missed the volumes of 12 dopants in Si, Ge, GaAs and diamond by 20% on average, the pressure shifts of 16 levels in Si, Ge, GaAs and InP by 19%, and the traceless dipoles of 6 defects in Si and diamond by 26%, with every clear sign right. Most of those levels' shifts are largely the band's own. No other host was checked, and so no oxide or nitride."], "members": [{"member": "Ca on a site of Al", "note": "In the search this pair lay above its separated parts at every Fermi level, so it isn't bound, and would last only while they can't move.", "HSE06": 20.5, "DD-r²SCAN": 20.3, "r²SCAN": 20.4}, {"member": "Ga on a site of Al", "HSE06": 14.9, "DD-r²SCAN": 14.5, "r²SCAN": 14.7}], "agreement": {"margin": 0.7, "all methods": {"on_each_member's_sign": {"agree": 2, "disagree": 0}, "on_each_pair's_order": {"agree": 1, "disagree": 0}}, "DD-r²SCAN against HSE06": {"on_each_member's_sign": {"agree": 2, "disagree": 0}, "on_each_pair's_order": {"agree": 1, "disagree": 0}, "mean_difference": -0.3, "mean_absolute_difference_as_percent_of_the_mean_size": 1.7, "mean_absolute_difference_in_changes_between_members_as_percent_of_their_mean_size": 3.6}, "r²SCAN against HSE06": {"on_each_member's_sign": {"agree": 2, "disagree": 0}, "on_each_pair's_order": {"agree": 1, "disagree": 0}, "mean_difference": -0.15, "mean_absolute_difference_as_percent_of_the_mean_size": 0.8, "mean_absolute_difference_in_changes_between_members_as_percent_of_their_mean_size": 1.8}}}]}